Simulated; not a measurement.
{"formula": "Y3AgSiSe7", "space_group": "P6_3", "property": "band gap", "method": {"name": "HSE06, without phonons or spin–orbit coupling, but for the values that name the coupling", "program": "dft", "known_error": "In our tests on 80 compounds of Cu or Ag, HSE06 missed the measured gap by 0.35 eV on average, and was usually too narrow."}, "notes": ["HSE06's band edges were sought on its k-mesh, at points where the ground state's bands lie at or near their edges, and where its own levels pointed to a narrower gap. So a place that symmetry doesn't fix is usually taken from those bands, and is only rough.", "Coordinates of k are in the reciprocal axes of the conventional cell."], "structure": {"cell": {"a": 10.473, "c": 5.973}, "sites": [["Ag", "2a", 0, 0, 0], ["Y", "6c", 0.1333, 0.359, 0.0729], ["Si", "2b", "1/3", "2/3", 0.6674], ["Se", "2b", "1/3", "2/3", 0.2905], ["Se", "6c", 0.1049, 0.2746, 0.543], ["Se", "6c", 0.1044, 0.5813, 0.8213]], "relaxed_in": "r²SCAN", "starting_structure": "a guess, made by putting other elements into another crystal's structure, and relaxing or resizing it with learned potentials"}, "values": {"band_gap_eV": 2.42, "gap_type": "indirect", "valence_top_at": "near k = (0, 0, 0.25)", "conduction_bottom_at": "K", "least_direct_gap_eV": 2.63, "least_direct_gap_at": "near k = (0.33, 0.17, 0)", "band_gap_with_spin_orbit_eV": 2.32}, "ground_state": {"method": "r²SCAN", "program": "dft", "energy_above_hull_meV_per_atom": 27, "band_gap_eV": 1.96, "magnetic_order": "none"}, "notes_on_the_results": {"notes": ["The gap with spin–orbit coupling is HSE06's, less the 0.10 eV that the coupling takes from the gap in r²SCAN on this structure."]}, "run_times": {"this_property": ["HSE06 single point with band energies (24 atoms, 36 k-points, bands at 5 k-points): 79 s on 32 vCPUs (AMD EPYC).", "r²SCAN+SOC single point with band energies (24 atoms, 36 k-points, with a search for the band edges over many further k-points): 2.4 min on 16 vCPUs (AMD EPYC).", "Together these used 80 vCPU-minutes.", "Of these, the runs added for a study of the band edges with spin–orbit coupling (methods run: r²SCAN+SOC) used 38 vCPU-minutes.", "A calculation may also rest on runs that weren't added for it."]}}